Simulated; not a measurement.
{"material": "Cmce Ga(111) on Fm-3m PbS(110)", "family": "metals on semiconductors and insulators", "design": {"substrate": "PbS", "film": "Ga", "fit": 1}, "method": "One abrupt interface between two stoichiometric slabs in vacuum, at 0 K, with the film strained to the substrate. Indices are on the axes of each space group's standard setting. Each crystal was relaxed beforehand in r²SCAN+rVV10 in VASP. The learned potential PET-MAD ranked its faces and endings, and with D3 chose the arrangement, and but for magnetic metals and some other magnets set the film's thinning and inner displacements and each slab's far face, which DFT holds as they are. r²SCAN+rVV10 in our DFT code (PAW, 480 eV, dipole correction) relaxed up to 6 Å on each side of the interface, and the same atoms of each slab alone, for up to three pairs of endings. The values are those of the pair with the highest work of separation less the cost of its two cuts, which is the potential's less what the bare slabs gain in DFT. Band edges are those of the unstrained bulk crystals in HSE06, plus any spin–orbit shift, lined up by the atoms' potentials in each slab's middle, and followed to the interface along any field there. The spin–orbit shifts of PbS are HSE06's own, on that build. They're how far the whole zone's edges move, against the mean potential, when the coupling is turned on.", "check_against_measurements": {"summary": "The barriers were compared with published measurements on 249 pairs, whatever face was measured and with a pair's two barriers related by its measured gap, and were 0.45 eV off for electrons and 0.53 for holes (root mean square), with the largest misses on wide gaps. Their differences between two substrates under one metal beat predicting none, though for electrons only narrowly without the gaps of over 5 eV, but those between two metals on one substrate didn't: they were 0.44 eV off against 0.38, though 70% of those measured at 0.2 eV or more had the right sign. The works were compared with those of 62 pairs, mostly from liquid drops on ceramics or glass and then raised by 28% (the median by which the solid metals' calculated surface energies exceed their liquids' measured surface tensions), and were 0.76 J/m² too high on average, most of all on nitrides, SiC and diamond, and their differences were worse than predicting none (1.04 against 0.54 J/m²). The dipole is unchecked. Where two metals' barriers were calculated to differ by 0.65 eV or more, the measured difference was typically a third of that, so a ranking of metals is the calculation's, and may not hold in real contacts. The 25 electron barriers that were calculated at 0.6 eV or less, with 1.5 eV or more for holes, were 0.5 eV too low on average. About a fifth of the library was added after this comparison: most of its magnets, ordered alloys and semimetals, every crystal of over 24 atoms, and those with Pr, Nd or a noble gas. Eleven electron barriers with those metals, seven of them Cr's, were then 0.77 eV off, or 0.43 without Cr on BN, which was 2.2 eV too low. Three more were stopped unfinished.", "properties": {"electron barrier": {"bar": "missed, with an error in a change of substrate of 0.63 eV, against a bar of 0.40 and 1.31 for predicting no change", "least_change_taken_as_resolved": "0.65 eV"}, "hole barrier": {"bar": "missed, with an error in a change of substrate of 0.80 eV, against a bar of 0.40 and 1.71 for predicting no change", "least_change_taken_as_resolved": "0.8 eV"}}, "failed": {"a barrier's change between two metals on one substrate": "an error of 0.44 eV, against a bar of 0.40 and 0.38 for predicting no change", "work of separation": "an error in a change of 1.04 J/m², against a bar of 0.45 and 0.54 for predicting no change"}}, "known_limit": "Against measurements of liquid metals on crystals with a gap, this method's works of separation did worse than predicting no change. They are those of ideal, clean faces, and can be many times the measured ones, above all on diamond, SiC and nitrides. Our DFT code often warns that a k-mesh, which is shifted off Γ, lacks the crystal's symmetry. For 107 bulk crystals with that warning, the HSE06 gaps were within 0.1 eV of VASP's. Its effect on the slabs is untested.", "warnings": ["Nothing tests how far the two crystals would react in time, or whether this interface could be grown. Other faces, endings or oxygen contents can give very different values."], "caution": "Some of these results are doubtful; see the notes after them.", "substrate": {"formula": "PbS", "space_group": "Fm-3m", "lattice_lengths_A": [5.944, 5.944, 5.944], "face": "(110)", "cells_in_the_ending": 1, "outer_planes_before_relaxing": "PbS, PbS at 2.1 Å", "on_the_relaxed_bare_face": "each element's outermost atom lies at a depth of 0.0 Å for Pb and 0.1 Å for S", "hse06_gap_eV": 0.3, "r2scan_rvv10_gap_without_spin_orbit_coupling_eV": 0.59, "spin_orbit_coupling_included": true, "bare_ionisation_energy_eV": 4.56, "bare_electron_affinity_eV": 4.26}, "film": {"formula": "Ga", "space_group": "Cmce", "lattice_lengths_A": [4.465, 7.564, 4.483], "face": "(111)", "cells_in_the_ending": 1, "outer_planes_before_relaxing": "Ga, Ga at 0.5 Å, Ga at 0.9 Å, Ga at 1.4 Å", "note": "The lattice lengths are the unstrained crystal's, and the bare levels the strained film's.", "bare_work_function_eV": 4.37}, "fit": "2 cells of Ga(111) on 2 of PbS(110), with [1-10] along [1-10], in 50.0 Å² and 76 atoms; the film is strained by +0.7% and −4.4% in the plane and +1.6% along its normal", "values": {"electron_barrier_eV": null, "hole_barrier_eV": null, "work_of_separation_J_per_m2": 1.04, "shortest_distance_across_A": 2.33, "interface_dipole_eV": null}, "standard_errors": {"electron_barrier_eV": null, "hole_barrier_eV": null, "interface_dipole_eV": null}, "definitions": {"electron_barrier_eV": "The substrate's conduction edge less the Fermi level.", "hole_barrier_eV": "The Fermi level less the substrate's valence edge.", "work_of_separation_J_per_m2": "The energy to part the interface into two relaxed slabs, with the film still strained.", "shortest_distance_across_A": "The shortest distance between an atom of the substrate and one of the film.", "interface_dipole_eV": "How far joining raises the film's levels against the substrate's, from where a common vacuum level puts them.", "standard_errors": "Rough allowances for tied endings, a field in a slab, charge in r²SCAN's bands or a semimetal's gap on the k-mesh. They aren't statistical, and leave out the method's own error."}, "search": ["the learned potential PET-MAD, with D3's dispersion, relaxed 32 placings, and has a work of separation of 1.07 J/m² for this one", "PbS ends, before relaxing and in one cell of its face, in PbS, PbS at 2.1 Å", "Ga ends, before relaxing and in one cell of its face, in Ga, Ga at 0.5 Å, Ga at 0.9 Å, Ga at 1.4 Å"], "other_endings": [], "bonding": "shortest distance across 2.33 Å (Ga–S, the film's atom first); contacts within 1.17 times their covalent radii and 0.7 Å of both atoms' shortest: Ga–S 4.0 per nm² at 2.33–2.36 Å, Ga–Pb 4.0 per nm² at 2.99–3.07 Å", "structure": {"cell_A": [[4.203, 0.0, 0.0], [0.0, 11.889, 0.0], [0.0, 0.0, 48.0]], "symbols": "Pb S Pb S Pb S Pb S Pb S Pb S Pb S Pb S Pb S Pb S Pb S Pb S Pb S Pb S Pb S Pb S Pb S Pb S Pb S Pb S Pb S Pb S Ga Ga Ga Ga Ga Ga Ga Ga Ga Ga Ga Ga Ga Ga Ga Ga Ga Ga Ga Ga Ga Ga Ga Ga Ga Ga Ga Ga Ga Ga Ga Ga", "substrate_atoms": 44, "positions_from_the_learned_potential_A": [[0.0, 0.22, 7.39], [4.2, 2.88, 7.47], [2.1, 3.02, 9.31], [2.1, 0.03, 9.24], [4.2, 0.08, 11.61], [0.0, 2.87, 11.64], [2.1, 2.97, 13.64], [2.1, 0.0, 13.64], [0.0, 0.0, 15.74], [0.0, 2.97, 15.74], [2.1, 2.97, 17.84], [2.1, 0.0, 17.84], [0.0, 0.0, 19.94], [0.0, 2.97, 19.94], [2.1, 2.97, 22.04], [2.1, 0.0, 22.04], [4.17, 0.0, 24.16], [0.08, 2.98, 24.15], [2.1, 2.91, 26.25], [2.14, 0.01, 26.26], [4.03, 0.0, 28.48], [0.13, 3.0, 28.3], [0.0, 6.17, 7.39], [4.2, 8.83, 7.47], [2.1, 8.96, 9.31], [2.1, 5.98, 9.24], [4.2, 6.03, 11.61], [0.0, 8.81, 11.64], [2.1, 8.92, 13.64], [2.1, 5.94, 13.64], [0.0, 5.94, 15.74], [0.0, 8.92, 15.74], [2.1, 8.92, 17.84], [2.1, 5.94, 17.84], [0.0, 5.94, 19.94], [0.0, 8.92, 19.94], [2.1, 8.92, 22.04], [2.1, 5.94, 22.04], [4.2, 5.95, 24.12], [4.09, 8.9, 24.16], [2.03, 8.98, 26.26], [2.11, 5.96, 26.34], [0.04, 5.9, 28.28], [3.99, 8.94, 28.3], [0.77, 7.21, 40.61], [4.08, 9.59, 40.31], [1.94, 10.9, 40.08], [2.8, 7.47, 39.28], [3.08, 9.69, 37.82], [4.14, 6.11, 37.48], [1.89, 7.46, 36.81], [0.87, 9.88, 36.38], [3.22, 6.12, 34.91], [2.14, 8.52, 34.36], [4.11, 9.89, 33.9], [1.02, 6.28, 33.5], [1.22, 8.52, 31.86], [0.06, 10.97, 31.52], [4.04, 6.35, 31.23], [3.27, 8.79, 30.52], [2.87, 1.26, 40.61], [1.98, 3.64, 40.31], [4.04, 4.95, 40.08], [0.7, 1.53, 39.28], [0.98, 3.75, 37.82], [2.03, 0.17, 37.48], [3.99, 1.51, 36.81], [2.97, 3.93, 36.38], [1.03, 0.19, 34.89], [0.02, 2.58, 34.37], [2.02, 3.91, 33.84], [2.95, 0.42, 33.38], [3.18, 2.59, 31.86], [2.0, 5.0, 31.28], [2.08, 0.35, 30.81], [0.97, 2.77, 30.48]], "relaxed_positions_A": [[0.0, 0.22, 7.39], [4.2, 2.88, 7.47], [2.1, 3.02, 9.31], [2.1, 0.03, 9.24], [4.2, 0.08, 11.61], [0.0, 2.87, 11.64], [2.1, 2.97, 13.64], [2.1, 0.0, 13.64], [0.0, 0.0, 15.74], [0.0, 2.97, 15.74], [2.1, 2.97, 17.84], [2.1, 0.0, 17.84], [0.0, 0.0, 19.94], [0.0, 2.97, 19.94], [2.1, 2.97, 22.04], [2.1, 0.0, 22.04], [4.16, -0.0, 24.16], [0.06, 2.99, 24.13], [2.09, 2.91, 26.24], [2.12, 0.01, 26.26], [4.04, -0.0, 28.46], [0.1, 3.02, 28.28], [0.0, 6.17, 7.39], [4.2, 8.83, 7.47], [2.1, 8.96, 9.31], [2.1, 5.98, 9.24], [4.2, 6.03, 11.61], [0.0, 8.81, 11.64], [2.1, 8.92, 13.64], [2.1, 5.94, 13.64], [0.0, 5.94, 15.74], [0.0, 8.92, 15.74], [2.1, 8.92, 17.84], [2.1, 5.94, 17.84], [0.0, 5.94, 19.94], [0.0, 8.92, 19.94], [2.1, 8.92, 22.04], [2.1, 5.94, 22.04], [4.21, 5.94, 24.12], [4.1, 8.91, 24.14], [2.05, 8.96, 26.25], [2.12, 5.96, 26.3], [0.07, 5.89, 28.24], [4.0, 8.95, 28.3], [0.77, 7.21, 40.64], [4.07, 9.58, 40.35], [1.94, 10.9, 40.11], [2.8, 7.47, 39.32], [3.08, 9.69, 37.85], [4.13, 6.11, 37.51], [1.88, 7.46, 36.84], [0.86, 9.87, 36.42], [3.22, 6.14, 34.93], [2.17, 8.51, 34.36], [4.12, 9.89, 33.94], [1.01, 6.29, 33.48], [1.21, 8.52, 31.86], [0.11, 10.97, 31.51], [4.07, 6.32, 31.2], [3.26, 8.78, 30.51], [2.87, 1.26, 40.64], [1.97, 3.64, 40.35], [4.04, 4.95, 40.11], [0.7, 1.52, 39.32], [0.98, 3.75, 37.85], [2.03, 0.17, 37.51], [3.98, 1.51, 36.84], [2.96, 3.93, 36.42], [1.05, 0.2, 34.91], [0.04, 2.55, 34.38], [2.01, 3.92, 33.91], [2.94, 0.39, 33.36], [3.23, 2.63, 31.88], [2.04, 4.97, 31.28], [2.12, 0.36, 30.83], [0.99, 2.78, 30.45]], "largest_force_eV_per_A": 0.015}, "notes_on_the_results": {"warnings": ["Spin–orbit coupling may close or invert PbS's gap, so its edges may be out by a few tenths of an eV.", "The Fermi level has reached r²SCAN's own conduction band, whose carriers hold it back, so the barriers are less sure. The edges are read just behind the relaxed atoms.", "The comparison with measurements had no search of the whole zone, and took every spin–orbit shift from r²SCAN, so it doesn't test how the edges of PbS are found here."], "why_null": "Values of electron_barrier_eV, hole_barrier_eV and interface_dipole_eV that aren't known to be sound are left out."}, "run_times": ["structure search with the learned potential PET-MAD and D3 (76 atoms): 121 s on 16 vCPUs (AMD EPYC).", "r²SCAN+rVV10 potentials and edges of a bulk crystal in our DFT code (2 atoms): 5 s on 16 vCPUs (AMD EPYC).", "HSE06 band edges of a bulk crystal in our DFT code (2 atoms): 8 s on 16 vCPUs (AMD EPYC).", "r²SCAN+rVV10 relaxation of a slab in our DFT code, 3 runs (32 to 76 atoms): 40 to 182 s each on 16 vCPUs (Intel Xeon).", "r²SCAN+rVV10 single point of a slab in our DFT code, 3 runs (32 to 76 atoms): 65 to 263 s each on 16 vCPUs (Intel Xeon).", "HSE06 band edges of PbS, at listed points and over the zone, in our DFT code (2 atoms): 9 s on 16 vCPUs (AMD EPYC).", "HSE06 band edges of PbS over the zone, without and with spin–orbit coupling, each started from r²SCAN, in our DFT code (2 atoms): 54 s on 16 vCPUs (Intel Xeon)."]}